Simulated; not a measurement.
{"formula": "Y2InSbO7", "space_group": "Imma", "property": "dielectric response", "method": {"name": "r²SCAN perturbation theory, at 0 K", "program": "dft", "known_error": "In our tests against measurements, in r²SCAN, electronic permittivities of main-group and closed-shell compounds were typically 4% too high (65 crystals), and static ones under 20 were 4% off (85, mostly measured at room temperature)."}, "notes": ["The indices and the reflectance, at normal incidence, hold well below the gap and above the vibrations, and the polarisability is by Clausius and Mossotti's relation. A single permittivity is a mean over directions, and the single index and the reflectance follow from the mean electronic permittivity. The principal indices are listed lowest first, and the birefringence is their spread.", "Tensors have x along a and y in the plane of a and b, and a Born tensor is that of the atom at its site's listed position, with a row for each direction of the field. An element's sites are numbered in the structure's order.", "The listed frequencies are harmonic, at Γ and transverse, with each degenerate set given once. Stability away from Γ wasn't calculated.", "The values leave out spin–orbit coupling.", "The remaining notes are on the crystal's structure and ground state.", "The gap in r²SCAN is typically 20 to 30% too narrow, by our tests."], "caution": "Some of these results are doubtful; see the notes after them.", "values": {"static_permittivity": 19.4, "electronic_permittivity": 4.02, "ionic_permittivity": 15.4, "refractive_index": 2.0, "principal_refractive_indices": [2.001, 2.002, 2.01], "birefringence": 0.009, "reflectance_below_the_gap": 0.112, "electronic_polarisability_Å3_per_formula_unit": 16.9, "static_permittivity_tensor": [[23.0, 0, 0], [0, 16.5, 0], [0, 0, 18.8]], "electronic_permittivity_tensor": [[4.0, 0, 0], [0, 4.04, 0], [0, 0, 4.01]], "born_charges_e": [{"site": "Y1", "mean": 3.88, "tensor": [[3.82, 0, 0], [0, 4.1, -0.05], [0, -0.04, 3.73]]}, {"site": "Y2", "mean": 3.91, "tensor": [[3.91, 0, 0.16], [0, 3.79, 0], [0.17, 0, 4.03]]}, {"site": "In", "mean": 3.36, "tensor": [[3.11, 0, -0.17], [0, 3.57, 0], [-0.33, 0, 3.42]]}, {"site": "Sb", "mean": 4.74, "tensor": [[4.86, 0, 0], [0, 4.77, -0.58], [0, -0.3, 4.59]]}, {"site": "O1", "mean": -2.61, "tensor": [[-2.78, 0, 0], [0, -2.43, 0], [0, 0, -2.61]]}, {"site": "O2", "mean": -2.23, "tensor": [[-1.66, 0, 0], [0, -3.08, 0], [0, 0, -1.94]]}, {"site": "O3", "mean": -2.29, "tensor": [[-2.28, 0, 0], [0, -2.31, 0], [0, 0, -2.27]]}, {"site": "O4", "mean": -2.19, "tensor": [[-2.24, -0.02, -0.32], [-0.06, -2.1, -0.08], [-0.32, -0.07, -2.24]]}], "infrared_active_frequencies_cm-1": [48, 99, 101, 106, 116, 129, 144, 160, 162, 166, 173, 178, 181, 209, 227, 273, 275, 297, 297, 307, 316, 325, 329, 345, 381, 404, 417, 432, 459, 480, 550, 631, 657, 672, 771], "permittivity_that_each_adds": [0.88, 1.22, 0.0, 1.16, 0.25, 0.68, 0.77, 0.19, 0.74, 1.78, 0.05, 0.31, 0.3, 0.7, 0.86, 0.03, 0.06, 1.15, 0.21, 0.21, 0.53, 0.05, 0.18, 1.0, 1.04, 0.38, 0.0, 0.12, 0.0, 0.03, 0.16, 0.18, 0.08, 0.08, 0.04], "other_optical_frequencies_cm-1": [86, 119, 159, 178, 185, 209, 234, 278, 293, 329, 346, 352, 372, 378, 408, 408, 426, 493, 494, 494, 530, 567, 569, 606, 702, 708, 742, 806], "highest_polar_longitudinal_frequency_cm-1": 795}, "structure": {"cell": {"a": 7.28, "b": 7.468, "c": 10.408}, "sites": [["Y", "4a", 0, 0, 0], ["Y", "4c", 0.25, 0.25, 0.25], ["In", "4d", 0.25, 0.25, 0.75], ["Sb", "4b", 0, 0, 0.5], ["O", "4e", 0, 0.25, 0.1298], ["O", "4e", 0, 0.25, 0.4342], ["O", "4e", 0, 0.25, 0.8564], ["O", "16j", 0.2011, 0.0229, 0.6252]], "relaxed_in": "r²SCAN", "starting_structure": "a guess, made by putting other elements into another crystal's structure, and relaxing or resizing it with learned potentials"}, "ground_state": {"method": "r²SCAN", "program": "dft", "energy_above_hull_meV_per_atom": 0, "magnetic_order": "none"}, "notes_on_the_results": {"notes": ["The k-mesh may be coarse for the vibrations. It wasn't refined further, since a small error in their forces would change the static permittivity by under 4%.", "Of the 15.4 that the ions add to the mean permittivity, 1.78 comes from the vibration at 166 cm⁻¹ (kinetic energy 45% In, 35% Y and 20% O). The lowest vibration that adds 0.1 or more is at 48 cm⁻¹ (94% Y), and adds 0.88. The polar vibrations' mean frequency, weighted by what each adds and taken over inverse squares, is 131 cm⁻¹.", "The lowest optical vibration's kinetic energy is 94% Y, and the highest one's 100% O.", "The structure's symmetry forbids piezoelectricity."]}, "run_times": {"this_property": ["r²SCAN DFPT Γ-point phonons, permittivity and Born charges with their ground state (22 atoms, 45 k-points, further k-points of its own for the field's response): 49 s on 16 vCPUs (AMD EPYC)."]}}